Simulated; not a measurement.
{"material": "amorphous Si₉₀Sr₁₀ oxynitride with 17% N", "family": "silicate, aluminate and oxynitride glasses", "design": {"Al": 0, "Mg": 0, "Sr": 10, "La": 0, "Y": 0, "Sc": 0, "Ta": 0, "Ti": 0, "nitrogen": 17}, "nominal_atomic_percent": {"Si": 32.71, "Sr": 3.63, "O": 52.83, "N": 10.82}, "method": "One small cell of this glass, which a learned potential quenched from the melt. r²SCAN in the DFT code relaxed the atoms without spin, in a cell whose volume the potential had set, and HSE06 was run on the result. A gap lies between a cell's highest filled and lowest empty levels at Γ, so tail and defect states count. The formation energy is from the elements' crystals and O₂ and N₂ molecules, with no correction. The quench is many orders of magnitude faster than any real melt's, and the glass has no hydrogen or pores, so a deposited film may be denser or lighter. This composition may crystallise, unmix or lose nitrogen when it is really melted.", "check_against_measurements": "None of these values has been checked against measurements.", "atoms_in_the_cell": {"N": 8, "O": 41, "Si": 25, "Sr": 3}, "shows_crystalline_order": false, "formation_energy_ev_per_atom": -2.602, "r2scan_gap_ev": 3.923, "hse06_gap_ev": 4.889, "relaxation": {"converged": true, "steps": 8, "energy_change_ev": -0.097, "largest_force_left_ev_per_angstrom": 0.043}, "structure_from_the_learned_potential": {"cubic_cell_side_angstrom": 10.278, "positions_angstrom": {"N": [[4.498, 9.009, 0.604], [7.738, 0.727, 6.226], [9.102, 5.233, 8.135], [0.975, 8.593, 3.778], [1.398, 1.571, 0.597], [7.893, 9.961, 8.767], [4.174, 1.546, 10.095], [7.276, 8.336, 0.655]], "O": [[7.608, 6.841, 3.19], [4.802, 6.342, 7.055], [0.399, 7.871, 6.389], [6.42, 10.004, 4.116], [2.387, 2.38, 5.577], [4.343, 4.166, 5.865], [2.324, 1.67, 8.138], [9.556, 7.819, 1.656], [1.248, 6.358, 1.851], [4.897, 1.807, 4.802], [2.44, 9.781, 9.399], [9.71, 2.853, 9.469], [8.427, 4.301, 3.565], [1.828, 8.894, 1.439], [5.508, 4.74, 2.3], [9.395, 2.663, 1.8], [9.174, 0.441, 0.656], [5.781, 8.114, 8.657], [4.327, 3.844, 8.429], [6.669, 8.407, 6.327], [7.823, 5.741, 5.699], [4.062, 8.747, 6.521], [3.435, 3.516, 3.45], [3.594, 6.188, 3.518], [9.325, 1.845, 4.221], [1.016, 5.009, 9.821], [0.169, 1.43, 6.542], [7.733, 5.677, 0.968], [8.739, 8.881, 4.879], [5.399, 6.358, 0.234], [6.983, 2.118, 3.109], [9.86, 6.443, 4.351], [8.525, 3.245, 6.301], [4.662, 0.794, 2.45], [3.155, 4.815, 1.17], [6.104, 3.683, 0.018], [6.174, 1.898, 8.294], [2.632, 7.094, 10.009], [1.005, 3.781, 7.484], [6.548, 0.592, 0.699], [6.561, 4.47, 7.445]], "Si": [[2.486, 1.146, 9.671], [7.353, 9.534, 5.347], [5.166, 2.751, 9.33], [6.197, 5.073, 0.869], [1.479, 2.329, 6.962], [5.711, 7.935, 10.272], [0.809, 7.874, 2.272], [8.391, 5.788, 4.179], [8.07, 7.163, 1.64], [8.087, 4.677, 6.951], [5.008, 4.732, 7.229], [8.487, 2.754, 3.115], [10.136, 8.013, 4.891], [3.778, 2.981, 4.944], [2.018, 5.784, 0.544], [7.245, 0.815, 7.848], [4.95, 0.406, 0.865], [2.852, 8.648, 0.183], [0.023, 4.244, 8.757], [5.782, 1.136, 3.607], [10.035, 1.876, 0.492], [7.808, 9.968, 0.162], [3.904, 4.911, 2.65], [9.04, 1.81, 5.828], [5.262, 7.954, 7.126]], "Sr": [[8.879, 7.704, 7.932], [2.696, 7.179, 5.419], [1.722, 0.753, 3.003]]}}, "structure_relaxed_by_dft": {"cubic_cell_side_angstrom": 10.278, "positions_angstrom": {"N": [[4.481, 9.016, 0.602], [7.76, 0.71, 6.248], [9.109, 5.238, 8.131], [0.962, 8.583, 3.761], [1.39, 1.553, 0.596], [7.954, 9.992, 8.804], [4.157, 1.543, 10.084], [7.263, 8.359, 0.682]], "O": [[7.567, 6.83, 3.184], [4.817, 6.351, 7.086], [0.393, 7.89, 6.362], [6.407, 10.016, 4.141], [2.425, 2.409, 5.594], [4.381, 4.198, 5.848], [2.292, 1.646, 8.134], [9.548, 7.775, 1.633], [1.267, 6.349, 1.844], [4.914, 1.827, 4.801], [2.436, 9.766, 9.387], [9.71, 2.829, 9.456], [8.415, 4.297, 3.556], [1.784, 8.878, 1.405], [5.503, 4.74, 2.288], [9.405, 2.669, 1.797], [9.168, 0.432, 0.703], [5.792, 8.132, 8.677], [4.324, 3.839, 8.407], [6.689, 8.407, 6.352], [7.807, 5.708, 5.689], [4.08, 8.777, 6.559], [3.443, 3.516, 3.452], [3.594, 6.18, 3.521], [9.313, 1.847, 4.219], [1.015, 4.996, 9.816], [0.195, 1.428, 6.488], [7.728, 5.676, 0.955], [8.724, 8.887, 4.838], [5.398, 6.367, 0.241], [6.979, 2.117, 3.089], [9.831, 6.458, 4.317], [8.541, 3.236, 6.329], [4.67, 0.794, 2.445], [3.165, 4.805, 1.161], [6.1, 3.69, 0.003], [6.179, 1.89, 8.307], [2.635, 7.082, 10.001], [0.989, 3.77, 7.475], [6.533, 0.619, 0.684], [6.575, 4.456, 7.476]], "Si": [[2.469, 1.127, 9.662], [7.353, 9.524, 5.362], [5.158, 2.754, 9.324], [6.195, 5.073, 0.864], [1.485, 2.332, 6.95], [5.704, 7.941, 0.004], [0.804, 7.847, 2.263], [8.367, 5.792, 4.171], [8.053, 7.155, 1.643], [8.091, 4.676, 6.954], [5.03, 4.745, 7.228], [8.483, 2.754, 3.108], [10.12, 8.011, 4.873], [3.805, 3.009, 4.941], [2.022, 5.764, 0.539], [7.26, 0.811, 7.869], [4.94, 0.41, 0.856], [2.834, 8.635, 0.178], [0.016, 4.236, 8.751], [5.78, 1.143, 3.609], [10.033, 1.869, 0.484], [7.801, 9.984, 0.2], [3.899, 4.919, 2.651], [9.038, 1.804, 5.83], [5.271, 7.967, 7.148]], "Sr": [[9.014, 7.739, 8.018], [2.718, 7.218, 5.427], [1.624, 0.723, 2.998]]}}, "run_times": ["a learned potential's quench at 7 K/ps in LAMMPS, 4 melts to a run, 4 runs (396 to 404 atoms): 3,288 to 3,338 s each on 4 vCPUs (Intel Xeon).", "a learned potential's quench of 6 small cells in LAMMPS (77 atoms): 180 s on 4 vCPUs (Intel Xeon).", "r²SCAN relaxation, 6 runs (77 to 82 atoms): 15 to 201 s each on 16 vCPUs (AMD EPYC, Intel Xeon).", "r²SCAN single point, 6 runs (77 to 82 atoms): 6 to 22 s each on 16 vCPUs (AMD EPYC, Intel Xeon).", "HSE06 single point, 6 runs (77 to 82 atoms): 11 to 36 s each on 16 vCPUs (AMD EPYC, Intel Xeon)."]}